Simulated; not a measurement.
{"property": "nucleation of a metal on a surface: a small cluster, flat against heaped", "metal": "Au", "atoms": 4, "substrate": "bare AlN(10-10)", "series": ["Au clusters on bare AlN(10-10), by the number of atoms", "Clusters of 4 atoms on bare AlN(10-10), by the metal", "Clusters of 4 Au atoms, by the substrate"], "slab": "The slab was cut from the bulk crystal, with 4 bilayers and a bare, relaxed back. The lowest 2 are held. Its cell has 96 atoms.", "method": "Plane-wave PAW DFT, with a dipole correction, a 2×2 k-mesh and 0.03 eV of Gaussian smearing, from which the energies are extrapolated to none. r²SCAN+rVV10 (cutoff 510 eV) chose the structures. PBEsol (510 eV) and rev-vdW-DF2 (510 eV) relaxed those again wherever they give a value, with no wider search. All are on r²SCAN+rVV10's lattice. HSE06+D3(BJ) (510 eV) gives single points on r²SCAN+rVV10's structures. In the DFT code each final energy had a search for lower electronic states with collinear spins, which doesn't try every magnetic order. There is no spin–orbit, zero-point or thermal term, and no vibrations were calculated. The free atom is in each method's lowest state, which needn't be the real atom's.", "search": "The learned potentials PET-MAD-S v1.6.0 and PET-OMat-S v1.0.0 (with D3) and a third one relaxed 450 random, grown and altered starts, and any that split or came within 4.3 Å of its periodic image was dropped. r²SCAN+rVV10 at 450 eV on a 1×1 k-mesh shifted off Γ began to relax 20 of their low structures, and went on with 4, of which 2 had the full settings. A potential also chose some of the relaxations' steps, but every structure here ends on DFT's own forces (at most 0.06 eV/Å, or 0.08 in the other relaxed methods).", "definitions": "A cluster is heaped if an atom sits on top of others, or stands over 1.2 Å above one and clearly further from the slab, so an upright one counts. Any other is called flat, and can be tilted, puckered or even three-dimensional. Either may be a saddle. One under which a bond of the slab has parted counts apart, as reacted. Reactions, alloying and defects weren't searched for. But for their difference, the energies are of the lower of flat and heaped, and a positive binding is a gain.", "known_errors": "This method missed our own marks against measurements. In r²SCAN+rVV10, dimers' binding on metals had a median error of 47% (0.09 eV; always guessing the measured median gives 34%), too strong in 6 of 14, with the right sign in 10 of 11 changes over 0.1 eV. Lone atoms' binding, nearly all on metals, had a median error of 26% (0.53 eV; always guessing the measured median gives 15%), too strong in 21 of 26, with the right sign in 48 of 62 changes over 0.1 eV. Whether the flat cluster of six is the lower gave the observed wetting in 50 of 59 pairs, and wrongly said 'wets' in 9 and 'does not wet' in 0, while guessing that metals alone are wetted gets 50. No nitride, silica or passivated face was among these. A search of twice the effort from another seed, on 25 random pairs of this sort, ended over 0.1 eV lower for 8 of 129 structures and as much higher for 1 (by at most 1.2 eV, or 11% of that one's binding against free atoms). It found 6 forms that the first hadn't, and missed 3. With a denser mesh (and a metal one layer thicker) or a wider sheet, the binding per atom of 12 clusters of four against free atoms moved by at most 0.09 eV (2%). Heaped less flat moved by at most 0.11 eV (10% of its mean size), but for one case whose new search missed the lowest heap, by 2.0 eV.", "doubts": ["Some of these results are doubtful; see the notes after them."], "energies_eV": {"heaped less flat, for the whole cluster (positive if flat is lower)": {"r²SCAN+rVV10": 0.16, "PBEsol": 0.19, "rev-vdW-DF2": 0.1, "HSE06+D3(BJ)": 0.26}, "binding per atom, against lone adatoms": {"r²SCAN+rVV10": 0.72, "PBEsol": 0.85, "rev-vdW-DF2": 0.73, "HSE06+D3(BJ)": 0.76}, "binding of the last atom, against a lone adatom": {"r²SCAN+rVV10": 1.08, "PBEsol": 1.36, "rev-vdW-DF2": 1.1}, "energy per atom over the bulk metal": {"r²SCAN+rVV10": 0.66, "PBEsol": 0.59, "rev-vdW-DF2": 0.49}, "binding per atom, against free atoms": {"r²SCAN+rVV10": 3.15, "PBEsol": 3.15, "rev-vdW-DF2": 2.88, "HSE06+D3(BJ)": 2.96}, "binding against two clusters, of 2 and 2 atoms": {"r²SCAN+rVV10": 0.45, "PBEsol": 0.42, "rev-vdW-DF2": 0.31, "HSE06+D3(BJ)": 0.44}}, "agreement_on_the_sign": {"heaped less flat, for the whole cluster (positive if flat is lower)": "all 4 methods agree", "binding per atom, against lone adatoms": "all 4 methods agree"}, "structures_in_r²SCAN+rVV10": {"surface_cell_ang": [[10.56, 0.0], [-4.69, 8.77]], "flat": {"shape": "planar", "raised_atoms": 0, "distances_between_neighbours_ang": [2.58, 2.64, 2.66, 2.92], "each_atom's_nearest_in_the_slab_ang": ["Al 2.52", "N 2.28, Al 2.59", "N 2.17", "Al 2.50, N 2.54"], "heights_over_the_clean_slab's_highest_atom_but_H_ang": [2.39, 1.71, 1.71, 2.12], "largest_move_of_a_slab_atom_but_H_ang": 0.23, "bader_charge_e": -0.91, "atoms'_Hirshfeld_moments_muB": [0.0, 0.0, 0.0, 0.0], "moment_of_the_cell_muB": 0.0, "highest_filled_and_lowest_empty_level_on_the_mesh_from_the_vacuum_eV": [-5.37, -3.32], "binding_within_the_cluster_lifted_off_and_frozen_eV": 6.38, "binding_of_that_frozen_cluster_to_the_slab_eV": 6.24, "distance_to_its_periodic_image_ang": 5.5, "atoms_from_its_middle_ang": ["Au 0.48 0.47 0.41", "Au 2.97 0.55 -0.27", "Au -1.30 -1.74 -0.27", "Au -2.15 0.72 0.14"], "nearest_slab_atoms_ang": ["N -1.15 -3.16 -1.91", "N 4.31 -0.25 -1.93", "Al -2.61 -0.38 -2.06", "Al 0.08 1.09 -2.00", "N -3.50 1.22 -1.96", "Al 2.75 2.50 -1.97", "Al 2.63 -0.45 -2.80", "Al -0.05 -1.89 -2.81", "N 1.74 1.22 -2.89", "N -0.95 -0.23 -2.89", "N 1.60 -1.75 -2.03", "N -0.78 2.68 -2.00", "Al -2.84 -3.41 -2.73", "Al -2.40 2.45 -2.78"]}, "heaped": {"shape": "planar", "raised_atoms": 1, "distances_between_neighbours_ang": [2.53, 2.56, 2.72, 2.73], "each_atom's_nearest_in_the_slab_ang": ["N 2.07", "N 2.15, Al 2.46", "Al 2.90", "N 4.46"], "heights_over_the_clean_slab's_highest_atom_but_H_ang": [1.72, 1.71, 2.96, 4.25], "largest_move_of_a_slab_atom_but_H_ang": 0.29, "bader_charge_e": -0.79, "atoms'_Hirshfeld_moments_muB": [0.0, 0.0, 0.0, 0.0], "moment_of_the_cell_muB": 0.0, "highest_filled_and_lowest_empty_level_on_the_mesh_from_the_vacuum_eV": [-5.99, -3.76], "binding_within_the_cluster_lifted_off_and_frozen_eV": 6.6, "binding_of_that_frozen_cluster_to_the_slab_eV": 5.85, "distance_to_its_periodic_image_ang": 5.3, "atoms_from_its_middle_ang": ["Au -0.84 1.57 -0.94", "Au 1.35 -2.54 -0.95", "Au 0.31 -0.57 0.30", "Au -0.82 1.54 1.59"], "nearest_slab_atoms_ang": ["N -0.39 0.73 -2.78", "N 2.02 -3.77 -2.59", "Al 0.48 -0.91 -2.57", "Al -1.80 3.37 -2.64", "Al 0.33 -3.91 -3.42", "Al 3.07 -2.44 -3.42", "Al -2.07 0.47 -3.51", "Al 0.76 1.99 -3.51", "N -0.55 -2.21 -3.49", "N 2.14 -0.77 -3.49", "N -0.17 3.63 -3.52", "N -2.92 2.16 -3.52"]}}, "states_in_HSE06+D3(BJ)": {"flat": {"moment_of_the_cell_muB": 0.0, "highest_filled_and_lowest_empty_level_on_the_mesh_from_the_vacuum_eV": [-5.48, -2.97]}, "heaped": {"moment_of_the_cell_muB": 0.0, "highest_filled_and_lowest_empty_level_on_the_mesh_from_the_vacuum_eV": [-6.11, -3.44]}, "clean slab": {"band_edges_from_the_vacuum_on_a_2x2_mesh_through_Gamma_eV": [-6.3, -2.43]}, "D3's_part_of_heaped_less_flat_which_can_jump_with_coordination_eV": 0.38}, "lone_adatom": {"binding_against_the_free_atom_eV": {"r²SCAN+rVV10": 2.43, "PBEsol": 2.3, "rev-vdW-DF2": 2.14, "HSE06+D3(BJ)": 2.19}, "in_r²SCAN+rVV10": {"each_atom's_nearest_in_the_slab_ang": ["N 2.21, Al 2.50"], "heights_over_the_clean_slab's_highest_atom_but_H_ang": [1.74], "largest_move_of_a_slab_atom_but_H_ang": 0.22, "bader_charge_e": -0.36, "atoms'_Hirshfeld_moments_muB": [0.6], "moment_of_the_cell_muB": 1.0, "highest_filled_and_lowest_empty_level_on_the_mesh_from_the_vacuum_eV": [-5.23, -3.88]}}, "free_atom's_unpaired_electrons": {"r²SCAN+rVV10": 1.0, "PBEsol": 1.0, "rev-vdW-DF2": 1.0, "HSE06+D3(BJ)": 1.0}, "bulk_metal_cohesive_energy_eV": {"r²SCAN+rVV10": 3.82, "PBEsol": 3.73, "rev-vdW-DF2": 3.37}, "clean_slab_in_r²SCAN+rVV10": {"band_edges_from_the_vacuum_on_a_2x2_mesh_through_Gamma_eV": [-5.83, -2.68]}, "other_runs": "Those of the lone adatom, the clean slab and the other references are in this pair's record of two atoms, and each smaller cluster's in its own.", "notes_on_the_results": {"doubts": ["With 4 Au a learned potential gave a lower structure that came too near its periodic image, such as an endless chain, so a larger cell may hold a lower and longer shape."]}, "run_times": ["relaxations with a learned potential, and not DFT, 5 runs (100 atoms): 1 to 16 s each on one shared H100.", "search for a cluster's structures on the learned potential PET-MAD-S v1.6.0 (100 atoms): 312 s on 8 vCPUs (AMD EPYC).", "search for a cluster's structures on the learned potential PET-OMat-S v1.0.0 (100 atoms): 224 s on 8 vCPUs (Intel Xeon).", "r²SCAN+rVV10 points of a first look at a cluster, in the DFT code, 9 runs (100 atoms): 52 to 216 s each on 8 vCPUs (AMD EPYC, AMD EPYC 9755, Intel Xeon).", "r²SCAN+rVV10 points of a first look at a cluster (first steps chosen on PET-MAD-S v1.6.0, corrected to them), in the DFT code, 6 runs (100 atoms): 67 to 148 s each on 8 vCPUs (AMD EPYC, Intel Xeon).", "r²SCAN+rVV10 points of a first look at a cluster (first steps chosen on PET-OMat-S v1.0.0, corrected to them), in the DFT code, 5 runs (100 atoms): 69 to 275 s each on 8 vCPUs (AMD EPYC, Intel Xeon).", "r²SCAN+rVV10 points that relax a cluster (first steps chosen on PET-OMat-S v1.0.0, corrected to them), in the DFT code (100 atoms): 52 s on 8 vCPUs (AMD EPYC).", "r²SCAN+rVV10 points that relax a cluster, with the search for lower states (first steps chosen on PET-OMat-S v1.0.0, corrected to them), in the DFT code, 2 runs (100 atoms): 168 to 289 s each on 16 vCPUs (AMD EPYC, Intel Xeon).", "PBEsol points that relax a cluster, with the search for lower states (first steps chosen on PET-OMat-S v1.0.0, corrected to them), in the DFT code, 2 runs (100 atoms): 137 to 171 s each on 16 vCPUs (AMD EPYC 9755, Intel Xeon).", "rev-vdW-DF2 points that relax a cluster, with the search for lower states (first steps chosen on PET-OMat-S v1.0.0, corrected to them), in the DFT code, 2 runs (100 atoms): 153 to 159 s each on 16 vCPUs (Intel Xeon).", "HSE06+D3(BJ) single point of a cluster on its slab, with the search for lower states, in the DFT code, 2 runs (100 atoms): 593 to 667 s each on 32 vCPUs (Intel Xeon).", "r²SCAN+rVV10 single points of a cluster lifted off its slab, with the search for lower states, in the DFT code, 2 runs (4 atoms): 200 to 219 s each on 8 vCPUs (Intel Xeon)."]}